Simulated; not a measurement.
{"property": "ideal tensile strength", "host": "InP", "host_structure": "zinc-blende", "load": "tension along [1 1 1]", "guest": "Si on 1 of 8 In sites", "cell": "In7SiP8", "series": ["The ideal strength of zinc-blende InP in tension along [1 1 1], with a guest on 1 of 8 In sites", "The ideal strength of zinc-blende InP in tension along [1 1 1], by its share of Si on In sites"], "definition": "The crystal is stretched along [1 1 1], which is z, with its atoms and the other five stresses relaxed. The x axis is along [1 -1 0]. The guests form an ordered, neutral superlattice, whether or not so much would dissolve. Its planes of guests can set the peak, so a random solution's strength may be quite different. The ideal strength is the first peak of the true stress against the engineering strain, along a path that keeps the cell's periodicity and the symmetry that the load leaves. It is an upper bound for a crystal with no defects, and real ones usually fail far below it.", "method": "r²SCAN, PBEsol and RPBE each relaxed the crystal and followed its own path, in VASP 6.6.1 (a patched build), in a cell of 16 atoms with 216 k-points and Gaussian smearing of 0.1 eV. All values are from plane waves to 600 eV and the PAW datasets In_d_GW, Si and P_h. Stresses were corrected for the basis's Pulay stress. An optimiser of ours relaxed whatever the load's symmetry leaves free, until what was left should change the stress by about 1% or 0.02 GPa, though a point, even the peak, can be some 6% high where the crystal is about to give way. The highest point was then nudged, within that symmetry, and relaxed again more tightly. A fall of under 2% or 0.1 GPa isn't counted as a peak. The peak is the highest calculated point, so its strain can be off by half a step, and its stress can be about 2% low. HSE06 is a single point at r²SCAN's peak, on 8 k-points. Its stress is the slope of its energy along that path, with r²SCAN's change to the finer mesh added, so it only estimates its own peak. The runs had no spin, and at the highest stress a start from parallel moments found no lower state. With no load, the cell was also relaxed from a shake, which found nothing over 0.015 eV lower. It was then relaxed with each unlike bond of the guest pulled open by 1 Å, which found nothing over 0.01 eV lower. The pure host's path, on its own usual k-mesh, was tested near its highest stress, and further back if it was unstable there. The test took the phonons by finite displacements (Phonopy), at the 16 wavevectors of a supercell of 32 atoms with 54 k-points, and long waves in every direction from the elastic constants under that stress. It misses instabilities at other wavevectors, and any that has healed by that strain. Wavevectors are in the conventional cell's reciprocal vectors. Gaps are those on the k-mesh. There is no spin–orbit coupling, zero-point motion or temperature.", "known_errors": "Values of this sort haven't been checked against measurements. In a sample of cases, a finer k-mesh with less smearing moved most peaks by under 1%, but several metals' by up to 7%. Where a curve pauses, the mesh can also decide whether that pause counts as the first peak, and so change the value severalfold. Single points in a second code, our DFT code, on the same structures gave most peak stresses within 2%, and all over 1 GPa within 6%. Where PBEsol's peak was estimated in the same way as HSE06's, as a test, it missed that functional's own by 1% at the median, but by over 10% in a few cases. With free carriers the first slope is less certain than the peak. On the finer mesh with less smearing it rose by 6% with B in Si, though it didn't move with Si in AlN.", "peak_stress_GPa": {"r2SCAN": 11.5, "PBEsol": 11.4, "RPBE": 8.69, "HSE06": 11.5}, "agreement": "The methods span 2.81 GPa, or 26% of their mean size.", "strain_at_the_peak_percent": {"r2SCAN": 17.5, "PBEsol": 16.2, "RPBE": 16.2}, "how_the_path_ends": {"r2SCAN, PBEsol and RPBE": "The stress passes through a smooth peak."}, "earlier_instability": "Whether a distortion that the path forbids sets in earlier wasn't tested. In r²SCAN, in the pure host, no tested phonon or long wave is clearly unstable at a strain of 15.0%, where the stress is 99% of its highest.", "pure_host_peak_stress_on_the_same_k_points_GPa": {"r2SCAN": 12.6, "PBEsol": 12.5, "RPBE": 9.3}, "change_from_the_pure_host_percent": {"r2SCAN": -8.9, "PBEsol": -9.2, "RPBE": -6.5}, "agreement_on_the_change": "The methods agree on the sign. They span 2.7 percentage points, or 33% of their mean size.", "unstrained_crystal": {"space_group": "F-43m (216)", "conventional_cell_to_which_the_indices_refer_as_a_mean_over_the_supercell": {"r2SCAN": {"a_ang": 5.852}, "PBEsol": {"a_ang": 5.826}, "RPBE": {"a_ang": 5.964}}, "volume_that_the_guest_adds_good_to_about_1_r2SCAN_ang3": -11.3, "structure_r2SCAN": {"cell_ang": [[-4.138, -2.389, 6.757], [4.138, -2.389, 6.757], [0.0, 4.778, 6.757]], "atoms_ang": ["P 0.000 0.000 2.354", "In 0.000 2.385 3.381", "P 0.000 2.558 5.972", "In 2.065 -1.192 3.381", "P 2.216 -1.279 5.972", "In 2.065 1.192 6.754", "P 2.068 1.194 9.292", "In -2.065 -1.192 3.381", "P -2.216 -1.279 5.972", "In -2.065 1.192 6.754", "P -2.068 1.194 9.292", "In 0.000 -2.385 6.754", "P 0.000 -2.388 9.292", "In 0.000 0.000 10.136", "P 0.000 0.000 12.668", "Si 0.000 0.000 0.000"]}}, "path_r2SCAN": {"columns": ["strain_percent", "stress_GPa", "energy_meV_per_atom", "volume_change_percent", "strain_along_x_percent", "strain_along_y_percent", "the_Si–P_bond_that_stretches_most_ang", "gap_eV"], "rows": ["0.0 | 0.0 | 0.0 | 0.0 | 0.0 | 0.0 | 2.354 | 0.0", "1.0 | 0.72 | 0.6 | 0.4 | -0.3 | -0.3 | 2.363 | 0.0", "2.5 | 1.9 | 3.6 | 0.9 | -0.8 | -0.8 | 2.377 | 0.0", "5.0 | 4.13 | 15.0 | 2.1 | -1.4 | -1.4 | 2.416 | 0.0", "7.5 | 6.3 | 34.8 | 3.4 | -1.9 | -1.9 | 2.465 | 0.0", "10.0 | 8.33 | 62.3 | 4.9 | -2.4 | -2.4 | 2.534 | 0.0", "12.5 | 10.0 | 96.4 | 6.6 | -2.6 | -2.6 | 2.624 | 0.0", "15.0 | 11.1 | 135.6 | 8.6 | -2.8 | -2.8 | 2.741 | 0.0", "15.6 | 11.2 | 145.7 | 9.2 | -2.8 | -2.8 | 2.895 | 0.0", "16.2 | 11.3 | 156.2 | 9.8 | -2.8 | -2.8 | 3.018 | 0.0", "17.5 | 11.5 | 177.2 | 10.8 | -2.9 | -2.9 | 3.111 | 0.0", "20.0 | 11.4 | 220.3 | 13.3 | -2.8 | -2.8 | 3.091 | 0.0", "22.5 | 9.91 | 258.7 | 15.6 | -2.8 | -2.8 | 3.513 | 0.0"]}, "path_PBEsol_strain_percent_and_stress_GPa": "0.0 0.01; 1.0 0.7; 2.5 1.84; 5.0 4.0; 7.5 6.15; 10.0 8.15; 12.5 9.86; 15.0 11.1; 16.2 11.4; 17.5 11.3; 17.8 11.2; 18.1 11.1; 18.4 10.9; 18.8 10.9; 20.0 9.2", "path_RPBE_strain_percent_and_stress_GPa": "0.0 0.0; 1.0 0.68; 2.5 1.74; 5.0 3.62; 7.5 5.36; 10.0 6.88; 12.5 8.02; 15.0 8.64; 16.2 8.69; 17.5 8.64; 20.0 1.76", "at_the_highest_stress_r2SCAN": {"space_group": "R3m (160)", "stresses_xx_yy_zz_yz_xz_xy_GPa_tension_positive": [0.0, 0.0, 11.5, 0.0, 0.0, 0.0], "bonds_in_the_cell_with_their_lengths_unstrained_and_here_ang": ["1 Si–P: 2.35 to 3.11", "1 In–P: 2.53 to 2.95", "3 In–P: 2.60 to 2.96", "3 In–P: 2.54 to 2.81", "6 In–P: 2.60 to 2.65", "6 In–P: 2.54 to 2.57", "3 In–P: 2.53 to 2.55", "3 In–P: 2.54 to 2.56", "3 Si–P: 2.35 to 2.32", "3 In–P: 2.60 to 2.53"], "structure": {"cell_ang": [[-4.019, -2.32, 7.94], [4.019, -2.32, 7.94], [0.0, 4.64, 7.94]], "atoms_ang": ["P 0.000 0.000 2.976", "In 0.000 2.308 4.019", "P 0.000 2.473 6.969", "In 1.999 -1.154 4.019", "P 2.142 -1.236 6.969", "In 2.053 1.186 8.036", "P 2.032 1.173 10.848", "In -1.999 -1.154 4.019", "P -2.142 -1.236 6.969", "In -2.053 1.186 8.036", "P -2.032 1.173 10.848", "In 0.000 -2.371 8.036", "P 0.000 -2.346 10.848", "In 0.000 0.000 11.847", "P 0.000 0.000 14.792", "Si 0.000 0.000 -0.135"]}}, "gaps_there_on_HSE06's_mesh_eV": {"HSE06": 0.0, "r2SCAN": 0.0}, "run_times": ["r²SCAN relaxation of the crystal, in VASP, 2 runs (2 atoms): 41 to 186 s each on 16 vCPUs (AMD EPYC, Intel Xeon).", "r²SCAN relaxations of the crystal with its guest, in VASP (16 atoms): 997 s on 32 vCPUs (AMD EPYC).", "r²SCAN relaxation of the crystal, in VASP (16 atoms): 6,306 s on 32 vCPUs (AMD EPYC).", "r²SCAN relaxations along the path, in VASP, 5 runs (16 atoms): 1,308 to 2,395 s each on 32 vCPUs (AMD EPYC, Intel Xeon).", "r²SCAN relaxations along the path, in VASP, 3 runs (2 atoms): 285 to 1,299 s each on 16 vCPUs (AMD EPYC).", "r²SCAN phonons and stiffness of the unstrained crystal, in VASP (32 atoms): 2,566 s on 32 vCPUs (AMD EPYC).", "r²SCAN phonons and stiffness of the strained crystal, in VASP (32 atoms): 4,723 s on 32 vCPUs (AMD EPYC).", "r²SCAN single point at the peak, and a trial of moments, in VASP (16 atoms): 628 s on 32 vCPUs (Intel Xeon).", "HSE06 single point at the peak, in VASP (16 atoms): 1,029 s on 32 vCPUs (Intel Xeon).", "r²SCAN single point at the peak, in VASP (16 atoms): 83 s on 32 vCPUs (AMD EPYC).", "PBEsol relaxation of the crystal, in VASP (16 atoms): 226 s on 32 vCPUs (AMD EPYC).", "PBEsol relaxations along the path, in VASP, 5 runs (16 atoms): 465 to 1,916 s each on 32 vCPUs (AMD EPYC, Intel Xeon).", "PBEsol relaxation of the crystal, in VASP (2 atoms): 33 s on 16 vCPUs (AMD EPYC).", "PBEsol relaxations along the path, in VASP (2 atoms): 421 s on 16 vCPUs (AMD EPYC).", "RPBE relaxation of the crystal, in VASP (16 atoms): 332 s on 32 vCPUs (AMD EPYC).", "RPBE relaxations along the path, in VASP, 3 runs (16 atoms): 420 to 2,209 s each on 32 vCPUs (AMD EPYC, Intel Xeon).", "RPBE relaxation of the crystal, in VASP (2 atoms): 25 s on 16 vCPUs (Intel Xeon).", "RPBE relaxations along the path, in VASP (2 atoms): 306 s on 16 vCPUs (AMD EPYC)."]}